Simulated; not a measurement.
{"reaction": "B(CH3)3 + SiHCl → CH3B(CH3)SiHClCH3", "what": "Insertion in the gas: SiHCl inserts into the B–CH3 bond.", "about": "One reaction of two uncharged molecules in the gas. The first is a precursor for atomic layer or chemical vapour deposition, a fragment of one or the product of its earlier exchanges, and the other a co-reactant, etchant, by-product or radical that it may meet. Such reactions run where doses overlap, and are only analogues of those on a surface. The reaction was listed by rule, so the same pair may react faster in another way, and its molecules may never have been made. Each is taken as a monomer, though some, such as BH3 and many of Al's, dimerise. Formulas show which atoms are joined, and no multiple bonds.", "method": {"program": "PySCF 2.15.1, in Gaussian basis sets with density fitting. Elements beyond Kr have scalar-relativistic core potentials, and lighter ones no relativity.", "search": "The learned potential OrbMol-v2 searched each molecule's shapes, conformers and spins. It sought the path from random guesses with the bonds half made, and by drawing the free molecules together, and followed each saddle down on both sides. Isomers of one complex are taken to interconvert freely.", "structures": "The lowest few forms of each molecule and the lowest path's saddles were relaxed in ωB97X-D3(BJ), in def2-TZVP with def2-SVP on C and H. So were that path's intermediates, and the reactants' complex and the deepest one where the potential binds them by over 34 kJ/mol, in one whole spin. That functional also gave the harmonic vibrations (by finite differences), the dipoles, the Mayer bond orders and the Hirshfeld charges, whose free atoms are spherical, spin-restricted Hartree–Fock ones.", "energies": "Single points on those structures in def2-TZVPD, with no counterpoise correction. ωB97M-V is the main method, and each molecule has the spin that is lowest in it. Open shells are unrestricted, and so is a singlet saddle, pair's complex or molecule with a partly filled d shell, where ωB97X-D3(BJ) finds that lower. Those states were tested for stability only in that functional, from which the others start. The d⁰ molecules of Cr, Ru and Os were tested too, unless a doubt says otherwise, but are taken as open shells only where all four functionals prefer that by 8 kJ/mol or more, since exact exchange favours it. Other singlet molecules are restricted and untested. r²SCAN has no exact exchange, and usually puts barriers too low. Spin–orbit coupling is left out, but for the levels of free O, OH and halogen atoms, which are from separate first-order PBE0 runs in our DFT code.", "CCSD(T)": "On restricted Hartree–Fock orbitals with a frozen core, in def2-TZVPP, plus MP2's change on going to def2-QZVPP. It isn't extrapolated to a complete basis. Transition metals' outer s and p shells, and the d shells of Ga to Br and In to I, are correlated in these valence bases with no counterpoise correction, which overbinds their saddles and complexes (by up to 26 kJ/mol, or 39%, in a few tests in MP2).", "thermal_terms": "Ideal gases at 1 bar, of rigid rotors with unscaled harmonic vibrations, each in one conformer. The entropy of modes under about 100 cm⁻¹ is damped by Grimme's formula. All the methods share these terms.", "rates": "Transition-state theory from the free reactants over each saddle, with Eckart's tunnelling. That is in series with their meeting, as hard spheres 5 Å across, and with the products' parting, by detailed balance with such a meeting (or for a single product, with its falling apart at kT/h). They're forward rates, in the limit of high pressure, with any complex in a steady state. An error of 10 kJ/mol changes one eightfold at 300 °C. The shared entropies' error can be tenfold too, and isn't in the spread."}, "known_errors": ["Against measurements on small molecules, ωB97M-V missed three of our five marks. Its reaction enthalpies are off by 7 kJ/mol on average (8%) in 27 cases with no transition metal, which passed, and by 20 (24%) in 14 with one, which missed. Its 16 rates of abstraction are off threefold on average, which passed. Its 12 other rates are off twentyfold, and their changes between like cases by 106%, which missed. The worst are its only two of transition metals: Ti(NMe2)4 with NH3 is ten million times too slow, for no known reason, and Fe(CO)4 with H2, which changes spin, 20,000 times too fast. Its 20 activation energies are off by 7 kJ/mol (42%), which missed. In that order CCSD(T), which lacks that Ti case, is off by 6%, 16%, elevenfold, eightfold and 21%. Four more cases have no calculated rate. Nearly all the rates are of silanes and germanes, and none is of Mo, W, Ru, Rh or Ir, nor of an exchange between centres, a silylation, an addition to an oxo or a transfer of O.", "In 47 random cases with a rate, most of them small, a separate search from other random starts gave one over ten times higher in 1 (2%), by 300,000 times, and over ten times lower in 2.", "DFT refines only the potential's lowest saddle for a stage, unless that fails. "], "molecules": {"B(CH3)3": {"spin": "singlet", "reacting_bonds": ["B–C 1.58 Å, order 1.19"], "charges_e": ["B +0.20"], "dipole_D": 0.02, "symmetry_number": 6}, "SiHCl": {"spin": "singlet", "dipole_D": 1.05, "symmetry_number": 1}, "CH3B(CH3)SiHClCH3": {"spin": "singlet", "reacting_bonds": ["B–Si 2.02 Å, order 0.94", "Si–C 1.87 Å, order 1.12"], "charges_e": ["B +0.11", "Si +0.28"], "dipole_D": 2.5, "symmetry_number": 1}}, "the_parted_bond_in_the_product": "B–C 3.24 Å, order 0.00", "reaction_enthalpy_at_298_K_kJ_mol": {"ωB97M-V": -161.6, "PW6B95-D3(BJ)": -169.0, "PBE0-D3(BJ)": -184.5, "r²SCAN-D4": -187.4, "CCSD(T)": -168.7, "range": "25.8 kJ/mol, 15% of their mean size", "signs": "agree"}, "of_which_zero_point_kJ_mol": 10.3, "reaction_entropy_at_298_K_J_mol_K": -155.2, "ωB97M-V_reaction_free_energy_at_1_bar_kJ_mol": {"100 °C": -103.7, "200 °C": -88.3, "300 °C": -73.3, "400 °C": -58.4}, "paths": [{"whole_spin": "singlet", "tries": 88, "path": "The lowest found. A lower one may exist.", "stages": [{"no_barrier": "On the potential the free reactants can fall together into the product with no barrier. ωB97X-D3(BJ) single points at 19 places on that approach, from +2 to -200 kJ/mol over those molecules in their lowest spins, show none over 4 kJ/mol, though one between two of them wouldn't show, and that functional and basis tend to bind more than ωB97M-V does."}]}], "rates": {"no_saddle": "The methods enter only by the reaction's free energy, so their agreement says nothing of the rate's error.", "°C": [100, 200, 300, 400], "log10_rate_constant_cm3_per_molecule_and_s": {"hard spheres": [-9.4, -9.3, -9.3, -9.3]}, "ωB97M-V_log10_chance_per_collision": [0.0, 0.0, 0.0, 0.0], "ωB97M-V_limited_at_300_°C_by": "the reactants' meeting, so this is only a ceiling, and the need to line up can make the real rate far lower"}, "doubts": ["A single product has to lose its energy in collisions, so at a reactor's low pressure the rate can be far lower, or the product may fall apart in another way."], "run_times": ["search over shapes, conformers and spins, with the learned potential OrbMol-v2, 3 runs (3 to 16 atoms): 14 to 41 s each on 4 vCPUs (AMD EPYC).", "ωB97X-D3(BJ) relaxations and vibrations, and single points in four functionals, in PySCF, 2 runs (3 to 13 atoms): 33 to 238 s each on 4 vCPUs (AMD EPYC).", "ωB97X-D3(BJ) relaxations and vibrations, and single points in four functionals, in PySCF (16 atoms): 541 s on 8 vCPUs (AMD EPYC).", "search for a reaction's path, with the learned potential OrbMol-v2 (16 atoms): 623 s on 16 vCPUs (AMD EPYC).", "ωB97X-D3(BJ) single points along a path, in PySCF (16 atoms): 133 s on 8 vCPUs (AMD EPYC).", "CCSD(T) in a triple-zeta basis, and MP2 in that and a quadruple-zeta one, in PySCF (13 atoms): 343 s on 8 vCPUs (AMD EPYC).", "CCSD(T) in a triple-zeta basis, and MP2 in that and a quadruple-zeta one, in PySCF (3 atoms): 40 s on 4 vCPUs (AMD EPYC).", "CCSD(T) in a triple-zeta basis, and MP2 in that and a quadruple-zeta one, in PySCF (16 atoms): 2,113 s on 16 vCPUs (AMD EPYC)."]}